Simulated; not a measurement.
{"property": "local vibrational modes of a defect", "host": "wurtzite BeO", "formula": "BeO", "defect": "B on a site of Be paired with an interstitial H", "symbol": "B_Be–H_i", "charge": "-4", "space_group_of_the_host": "P6_3mc", "series": ["Local modes of an interstitial H paired with another defect, in wurtzite BeO", "Local modes of B_Be–H_i in wurtzite BeO, by charge", "Local modes of B_Be–H_i(-4) across hosts"], "method": "Every value is calculated by DFT, and not measured, in the plane-wave PAW program VASP 6.6.1, and is in the meta-GGA r²SCAN unless it's under another method's name. The cell has 104 sites, on the lattice of r²SCAN in our DFT code, with one mean-value k-point, a cutoff of 500 eV and the PAW files B_GW, Be, H_GW and O_GW_new. Its charge has a uniform background, and its forces no correction for that. Each run began with a rough one in PBEsol, from neutral atoms, whose mismatch in charge can set off a BRMIX warning there. The form and spin that it starts from were the lowest at this charge in HSE06, in a search of many sites, shapes and spins in our DFT code, on an earlier build, in which this charge is stable for some Fermi levels. That leaves out states whose carrier spreads into the host's bands. Such a search misses a lower form in about 4% of cases. r²SCAN relaxed that start, and moved each light atom (H#2 and B#1) by ±0.02 Å along three axes. The other force constants began as the perfect supercell's in r²SCAN, with guessed springs for new bonds. Those that a local mode needs were then calculated, by further moves along it, until at least 95% of it lay along calculated moves. That analysis is by our own code. To compare methods, the screened hybrid HSE06 and the GGAs PBEsol and RPBE were each set to relax the defect in that cell, and to move it there along the highest of those modes, up to three (only the highest of a degenerate set), allowing for a small change in their shape. All keep that one lattice. Each method's own would change its values. A stretch's anharmonic levels solve Schrödinger's equation on r²SCAN's curve along that mode alone. That leaves out its coupling to bends, rotation and the neighbours' own motion, which matters most for H between two atoms or in a strong hydrogen bond. There is no dispersion term, spin–orbit coupling, temperature or zero-point expansion of the lattice.", "lab_check": "For modes of H, r²SCAN passed a check against 43 measured lines, mostly stretches, in Si, Ge, III–V and II–VI compounds and oxides. Taking the anharmonic fundamental where one is given, it was 3.3% off on average and 12% at worst, and its changes between defects in one host were 15% off, with the right sign in all 61 that were over 3%. Ten of those stretches have only a harmonic value, which was 5% too high on average. With the same anharmonic shifts, HSE06 was about 4% off (mostly too high), PBEsol 6% (mostly too low) and RPBE 3%. For modes of heavier atoms, r²SCAN passed a check against 45 measured lines in semiconductors, with none in an oxide. It found no mode for one. Its harmonic values of the rest were 2.0% off on average and 9% at worst, and its changes between defects in one host were 8% off, with the right sign in 269 of the 270 that were over 3%. HSE06 was about 2% off, and PBEsol and RPBE 3 to 4% too low. Over both H and heavier atoms, 45 isotope shifts were 4.6% off. Most of the measured lines were read in abstracts, reviews and tables, and no mode in a gap of the host's bands was among them.", "known_error": "In 95 defects in oxides, nitrides and other crystals with wide gaps, a cell of about twice this size changed local modes by 0.5% on average and 2.6% at most, but for one that relaxed otherwise. A 2×2×2 k-mesh changed those of about 120 defects by 0.2% on average and 3% at most. Harder PAW files at 950 eV changed 115 defects' modes by 0.5% on average and 7% at most. Moving every atom changed three defects' by at most 0.2%. A mode near a band's edge can count as local in one cell and not in another, and one can be missed if it's weakly localised, above all in a gap, or if it lies mostly on a displaced neighbour. Under 1,000 cm⁻¹ HSE06's values, which come from its forces, are now and then rough. ", "definitions": "A local mode here lies outside the perfect crystal's phonon bands (over 1% above their top, or in a gap and 2.5% clear of them), and has at least 30% of its kinetic energy on the light atoms and their neighbours. The defect's other atoms may have modes of their own, which are given apart, and only where they were calculated and lie over 2% above the bands. The point group is that of the atoms within about 3 Å of the defect, to 0.05 Å. Modes that it makes degenerate are given as one, at their mean, since the cell's shape and its k-points can split them, and can lower the point group too. Wavenumbers are harmonic unless they're called anharmonic, and are for each element's commonest isotope. Whether a mode shows in infrared absorption or Raman scattering isn't calculated. A light atom's force constants and own wavenumbers are with every other atom held, along its three principal axes, and aren't lines of a spectrum. Its quartiles are those of the wavenumbers among which its kinetic energy along that axis is shared once all atoms move. Inside the host's bands these are rough, since they rest mostly on the perfect crystal's force constants, and are no sharp lines. A small v is a vacancy.", "notes": ["In the search r²SCAN preferred a somewhat different structure, so in r²SCAN this one may be metastable."], "structure_in_r²SCAN": {"shape": "One B lies 0.74 Å from a 4-fold site of O, with 1 H at 1.16 Å, 1 O at 1.52 Å and 5 Be at 1.85 to 1.95 Å. One H lies between the sites, with 1 B at 1.16 Å, 2 Be at 1.84 to 2.12 Å and 3 O at 1.86 to 2.20 Å. A 4-fold site of Be is empty, 1.09 Å from the B and 0.72 Å from the H. Those two atoms are 1.16 Å apart. Of the host's other atoms, these have drawn together: Be–Be from 2.69 to 2.14 Å, Be–Be from 2.69 to 2.20 Å, Be–Be from 2.68 to 2.22 Å and Be–Be from 2.68 to 2.18 Å. Of the host's other atoms, these have drawn apart: O–Be from 1.64 to 2.38 Å, O–Be from 1.64 to 2.45 Å and Be–O from 1.65 to 2.61 Å.", "point_group": "C1", "atoms_Å": {"B#1": "0.000 0.000 0.000", "H#2": "0.919 0.584 0.386", "O#3": "-1.004 1.102 -0.318", "Be#4": "-0.188 0.399 1.845", "Be#5": "-1.796 -0.165 0.431", "Be#6": "-0.303 -1.776 0.504", "Be#7": "-0.393 0.619 -1.735", "Be#8": "0.645 -1.220 -1.379"}, "largest_force_left_eV/Å": 0.004}, "electrons_in_r²SCAN": {"net_spin_μB": 0, "least_gap_within_one_spin_at_the_k_point_eV": 4.95, "energies_of_other_net_spins_above_it_unrelaxed_eV": {"2 μB": 4.61}}, "top_of_the_host's_phonon_bands_in_r²SCAN": "1090 cm⁻¹, from the force constants of a perfect cell of 224 sites. Those lack the long-range field of the longest longitudinal optical waves, which may lie higher, or in a gap. Without that field a gap among the optical bands can also close, and a mode in it then isn't listed.", "local_modes": [{"r²SCAN_wavenumber_cm⁻¹": 2886, "degeneracy": 1, "lies": "165% above the host's phonon bands", "motion": "It mainly stretches B#1–H#2.", "shares_of_its_kinetic_energy": {"H#2": 0.93, "B#1": 0.07}, "moves_for_a_longest_of_1": {"B#1": "-0.07 -0.04 -0.03", "H#2": "0.84 0.47 0.28"}, "changes_of_bonds_with_those_moves": {"B#1–H#2": 1.08}, "direction_of_H#2's_move": "74° from the c axis", "isotopes_in_r²SCAN": [{"change": "D in place of H at H#2", "wavenumber_cm⁻¹": 2117, "shift_cm⁻¹": -769.3, "ratio_of_H's_to_D's": 1.363}, {"change": "¹⁰B in place of ¹¹B at B#1", "wavenumber_cm⁻¹": 2896, "shift_cm⁻¹": 10.0}], "anharmonic_in_r²SCAN": {"fundamental_cm⁻¹": 2819, "change_from_the_harmonic_%": -2.3, "first_overtone_cm⁻¹": 5574, "fundamental_with_D_cm⁻¹": 2081, "ratio_of_H's_to_D's": 1.355, "change_in_B#1–H#2_in_Å_and_energy_in_eV": ["-0.285 1.911", "-0.143 0.366", "0.000 0.000", "0.143 0.235", "0.285 0.776", "0.428 1.467"], "notes": ["Of the terms that are left out, the neighbours' giving way to its mean pull would by itself lower it by roughly 1%."]}, "by_method_cm⁻¹": {"r²SCAN": 2886, "HSE06": 2878, "PBEsol": 2770, "RPBE": 2834}, "methods'_range_as_%_of_their_mean": 4.1}, {"r²SCAN_wavenumber_cm⁻¹": 1225, "degeneracy": 1, "lies": "12% above the host's phonon bands", "motion": "H#2 moves across its bond to B#1: a bend, or wag.", "shares_of_its_kinetic_energy": {"H#2": 0.85, "B#1": 0.06, "O#3": 0.06}, "moves_for_a_longest_of_1": {"B#1": "0.04 0.07 0.00", "H#2": "0.43 -0.83 0.34", "O#3": "-0.06 -0.01 -0.02"}, "direction_of_H#2's_move": "70° from the c axis", "isotopes_in_r²SCAN": [{"change": "D in place of H at H#2", "no_value": "It then mixes with other modes, or no longer counts as local."}, {"change": "¹⁰B in place of ¹¹B at B#1", "wavenumber_cm⁻¹": 1228, "shift_cm⁻¹": 3.7}, {"change": "¹⁸O in place of ¹⁶O at O#3", "wavenumber_cm⁻¹": 1221, "shift_cm⁻¹": -3.6}], "by_method_cm⁻¹": {"r²SCAN": 1225, "HSE06": 1218, "PBEsol": 1156, "RPBE": 1195}, "methods'_range_as_%_of_their_mean": 5.7}], "light_atoms_in_r²SCAN": [{"atom": "H#2", "neighbours_Å": {"B#1": 1.155}, "principal_axes": [{"axis": "-0.84 -0.46 -0.28", "force_constant_eV/Å²": 28.8, "own_wavenumber_cm⁻¹": 2789, "quartiles_cm⁻¹": [2890, 2890, 2890]}, {"axis": "0.35 -0.86 0.38", "force_constant_eV/Å²": 4.95, "own_wavenumber_cm⁻¹": 1156, "quartiles_cm⁻¹": [1220, 1220, 1220]}, {"axis": "-0.41 0.22 0.88", "force_constant_eV/Å²": 2.55, "own_wavenumber_cm⁻¹": 829, "quartiles_cm⁻¹": [760, 870, 930]}], "harmonic_zero_point_energy_saved_by_D_meV": 84}, {"atom": "B#1", "neighbours_Å": {"H#2": 1.155, "O#3": 1.524, "Be#5": 1.855, "Be#6": 1.871, "Be#7": 1.884, "Be#4": 1.897, "Be#8": 1.95}, "principal_axes": [{"axis": "-0.85 -0.48 -0.23", "force_constant_eV/Å²": 43.1, "own_wavenumber_cm⁻¹": 1032, "quartiles_cm⁻¹": [510, 740, 910]}, {"axis": "0.20 -0.69 0.69", "force_constant_eV/Å²": 26.1, "own_wavenumber_cm⁻¹": 803, "quartiles_cm⁻¹": [540, 870, 1000]}, {"axis": "-0.49 0.54 0.69", "force_constant_eV/Å²": 24.7, "own_wavenumber_cm⁻¹": 781, "quartiles_cm⁻¹": [550, 770, 940]}]}], "bonds_by_method_Å": {"B#1–H#2": {"r²SCAN": 1.155, "HSE06": 1.16, "PBEsol": 1.174, "RPBE": 1.163}}, "host_crystal": {"primitive_cell_Å": ["2.6907 0.0000 0.0000", "-1.3454 2.3303 0.0000", "0.0000 0.0000 4.3706"], "supercell_matrices": {"104 sites": [[-1, -4, 0], [-3, 1, 0], [-1, -2, -2]]}}, "run_times": ["r²SCAN relaxation, force constants and local modes, in VASP, in the small cell (105 atoms): 3,209 s on 16 vCPUs (Intel Xeon).", "HSE06 relaxation and displacements, in VASP, in the small cell (105 atoms): 3,439 s on 16 vCPUs (AMD EPYC).", "PBEsol relaxation and displacements, in VASP, in the small cell (105 atoms): 405 s on 16 vCPUs (AMD EPYC).", "RPBE relaxation and displacements, in VASP, in the small cell (105 atoms): 488 s on 16 vCPUs (AMD EPYC).", "r²SCAN single point at another spin, in VASP, in the small cell (105 atoms): 143 s on 16 vCPUs (AMD EPYC)."]}